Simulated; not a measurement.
{"formula": "Zr2NiGeSi", "space_group": "C2/m", "property": "plasma frequency and Fermi velocity", "method": {"name": "r²SCAN", "program": "The DFT code and BoltzTraP2 26.3.1", "known_error": "In our tests on 28 metals, its plasma frequencies missed the measured ones by 13% in the median and were mostly too high, most of all in the magnets Fe and FeSn, at 1.7 and 2.6 times the measured."}, "notes": ["BoltzTraP2 interpolated the bands from 907 irreducible k-points. The sums over the Fermi surface are at 300 K, without spin–orbit coupling. The plasma frequency is Drude's, unscreened. All electrons are taken to have one mean free path λ, which isn't calculated. Correlations that make electrons heavier are left out."], "structure": {"cell": {"a": 9.887, "b": 3.908, "c": 9.611, "beta": 118.04}, "sites": [["Zr", "4i", -0.0001, 0, 0.3292], ["Zr", "4i", 0.1893, 0, 0.1066], ["Ni", "4i", 0.2768, 0, 0.6391], ["Ge", "4i", 0.4782, 0, 0.1212], ["Si", "4i", 0.3551, 0, 0.4351]], "relaxed_in": "r²SCAN", "starting_structure": "a guess, made by putting other elements into another crystal's structure, and relaxing or resizing it with learned potentials"}, "values": {"plasma_frequency_eV": 2.81, "rms_fermi_velocity_1e5_m_per_s": 2.63, "resistivity_times_mean_free_path_1e-16_ohm_m2": 19.6, "lowest_plasma_frequency_eV": 2.57, "highest_plasma_frequency_eV": 3.09, "resistivity_times_mean_free_path_along_best_axis_1e-16_ohm_m2": 17.4, "resistivity_times_mean_free_path_along_worst_axis_1e-16_ohm_m2": 22.6}, "ground_state": {"method": "r²SCAN", "program": "dft", "energy_above_hull_meV_per_atom": 0, "magnetic_order": "none"}, "notes_on_the_results": {"notes": ["The plasma frequency is 3.09 eV at 7° from [10−1], 2.74 at 8° from [101] and 2.57 along b, with a root mean square of 2.81. On their own k-mesh, these sums have 0.72 states per eV and atom at the Fermi level.", "The resistivity times λ is 17.4 × 10⁻¹⁶ Ω m² along c, 19.6 normal to the bc plane and 22.6 along b, with a harmonic mean of 19.6."]}, "run_times": {"this_property": ["r²SCAN single point with band energies, 5 runs (10 atoms, 288 k-points): from 11 s (bands at 134 k-points) to 22 s (bands at 907 k-points) on 16 vCPUs (AMD EPYC), summing to 88 s.", "BoltzTraP2, band interpolation and Boltzmann transport, 3 runs (10 atoms, 6 bands): from 4 s (134 irreducible k-points) to 8 s (907 irreducible k-points) on 4 vCPUs (AMD EPYC), summing to 17 s.", "Together these used 25 vCPU-minutes."]}}